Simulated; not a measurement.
{"formula": "Sr7CaPd2O12", "space_group": "R32", "property": "Bader charges", "method": {"name": "r²SCAN, with Bader's analysis of the density", "program": "our DFT code", "known_error": "In our tests on over 100 crystals, our DFT code's and VASP's mean charges of an element differed by 0.01 e in the median, and by about 0.3 e at most, in perchlorates, where our DFT code's match a calculation with all the electrons."}, "notes": ["Sites are numbered by element in the order of the structure's list, and are given only where an element's atoms differ by 0.05 e or more.", "A Bader charge is not an oxidation state: in a salt it's usually smaller, and in an alloy it also counts how the atoms share the space.", "Our own script averages the atoms' charges, and gives any maximum of the density on a bond between two like atoms of a non-metal or metalloid to those atoms.", "The remaining notes are on the crystal's structure and ground state.", "In our tests on compounds of Rh, Ir, Pd, Pt or Au with oxygen or a halogen, the gap in r²SCAN was typically 30 to 50% narrower than HSE06's, which may itself be too wide."], "values": {"mean_charges_e": {"Sr": 1.58, "Ca": 1.52, "Pd": 1.33, "O": -1.27}, "charges_of_unlike_sites_e": {"Sr1": 1.51, "Sr2": 1.59, "Sr3": 1.59}, "mean_basin_volumes_Å3": {"Sr": 16.4, "Ca": 11.9, "Pd": 10.8, "O": 14.2}}, "structure": {"cell": {"a": 9.721, "c": 11.686}, "sites": [["Sr", "3a", 0, 0, 0], ["Sr", "9d", 0.3686, 0, 0], ["Sr", "9e", 0.6336, 0, 0.5], ["Ca", "3b", 0, 0, 0.5], ["Pd", "6c", 0, 0, 0.2536], ["O", "18f", 0.0255, 0.1833, 0.1518], ["O", "18f", 0.0254, 0.8445, 0.643]], "relaxed_in": "r²SCAN", "starting_structure": "a guess, made by putting other elements into another crystal's structure, and relaxing or resizing it with learned potentials"}, "ground_state": {"method": "r²SCAN", "program": "our DFT code", "energy_above_hull_meV_per_atom": 0, "magnetic_order": "none"}, "run_times": {"this_property": ["Our DFT code, r²SCAN single point with Bader charges (22 atoms, 128 k-points): 26 s on 4 vCPUs (AMD EPYC)."]}}